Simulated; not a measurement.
{"series": "Thermal ALD from Rh(acac)(CO)2 and O3", "what_changes": "the film or its face", "about": "These values are gathered from the members' own records, and the series may have further members that aren't given here. A pair of members is compared in the methods that have both. The methods disagree on it if two put it in opposite orders, each by more than any stated margin, and it's otherwise too close to tell if one is within that margin. Signs are counted likewise. A percentage is null where the mean size is within the margin. Agreement between methods doesn't show that they're right.", "quantities": [{"quantity": "the lowest temperature at which the film grows, limited or not, in K", "methods_and_checks": ["Our own mean-field simulations of thermal ALD on one face of the film, every 25 °C from 50 to 650 °C, with rate constants from plane-wave DFT: rev-vdW-DF2's structures and vibrations, and each functional's single points. Doses are 10 Pa of the precursor for 2 s and 100 Pa of each co-reactant for 10 s. optB88-vdW is close kin to rev-vdW-DF2, and RPBE has no dispersion, which can give a molecule a false barrier to landing. The model has only the film's own surface and buries free carbon only where a quantity says so, so it can miss the decomposition that ends a real window. It assumes that by-products never return, so that an uphill cycle can run, that a dose of Si or B limits itself, and that just one layer of a compound film can react in a cycle, and mixes freely. It also assumes that H and a co-reactant's own species don't crowd the precursor's, though in DFT's layers they do. Many windows rest on that, so a note gives rev-vdW-DF2's value with shared crowding where it differs. Each cycle has its own list of steps, whose choice can change a carbon-bearing precursor's growth hundreds of times, and decide whether there is any. A full layer can jam, since a step's products need their whole size in it, which can give a false lack of growth. Growth counts as the film's where it's near its composition, the precursor doesn't go on depositing with its residues, and no one foreign solid stays favoured, with over one atom a nm² of its foreign elements on the face, through all the doses (in unlimited growth, the precursor's) of the last cycle, or of most of the last ones where they swing. One usually is after some dose, so a real film may be impure. Growth doesn't count as self-limited where a longer dose of the precursor, or of a co-reactant with Al or Zn, was found to raise the deposit steeply, to several layers. All four functionals put every checked deposition from a halide, a carbonyl or RuO4 too far uphill, by about half of its enthalpy's mean size, so a lack of growth, or etching, may be false even where they agree. This model missed our pass mark against published processes (70% of each outcome right, and temperatures within 50 K, better than guessing their median and 75% in order). So did an earlier version, whose cases guided its changes. It ran at its own doses, on flat faces, and is fitted to no case, but wasn't built blind to any. Growth counted, self-limited or not, at any temperature that the paper tried, unless one foreign solid stayed favoured. The figures are rev-vdW-DF2's. Its new cases are too few for a pass. Of 6 processes that grew the metal, it grew it in 3, but all of those are just old cases with one more dose. In 6 that grew an oxide or a nitride, it grew no metal, but nothing else either. For 7 precursors, its temperatures of decomposition were a mean 219 K from the published ones (42% of the absolute temperature; +162 K with its sign), or 120 K (23%; +40 K) if their carbon can become graphite, against 85 K for guessing their median. Many of the published ones are only upper bounds, and one is disputed. On the old cases, which are no test of the changes, it grew the metal in 19 of the 24 that did (RPBE in 4, and rev-vdW-DF2 in 2 if every adsorbate crowds every other), and wrongly in 3 of the 11 that didn't. It was off by 78 K (16%; +58 K) in 18 lowest reported temperatures of growth, against 47 K for guessing, and by 267 K (50%; +255 K) in 8 of decomposition, or 126 K (24%; +37 K) with graphite, against 86 K. Temperatures outside 50 to 650 °C count as those ends, and without graphite 9 of the 15 precursors didn't decompose below 650 °C. Most of the processes that grew the metal burn the ligands of Ru, Rh or Ir, and none confirms the model's growth from a chloride, or of a silicide or an aluminide. The model also missed our pass mark on published processes for Co, Cu, Ni, Pt, W and four nitrides, with no silicide or aluminide among them. They were listed beforehand, but the model was then changed after runs on closely related cycles, and a few weren't calculated. In rev-vdW-DF2 it grew the metal in 13 of 15 that did (7 if every adsorbate crowds every other, and 4 in RPBE), though two of those were only a Cu precursor's own decomposition. The count stayed at 13 until more of nitrogen's steps were added, which made it 14, but that came after these results had been seen, so the gain is no test. It grew the metal in just 2 of 12 more that had been set aside as poorer tests. It grew a conducting nitride in 2 of 10 that did, and only from 450 °C. Of 28 that gave an oxide, another nitride or nothing, it wrongly grew the conductor in 11 (4 with that crowding), and nothing in 14. With O₂ or O₃ as the only co-reactant, all 12 processes of Co, Cu, Ni and W really gave oxides, but it gave the metal in 7. It was off by a mean 122 K (23% of the absolute temperature; +89 K with its sign) in 11 lowest reported temperatures of growth, most of all on the nitrides, against 79 K for guessing their median. In 11 temperatures of decomposition, many only bounds and none on Cu or Ni, it was off by 264 K (51%; +264 K), or 135 K (26%; +84 K) with graphite, against 66 K. Those figures count as 650 °C the 2 that didn't grow below that, and the 7 that didn't decompose (1 with graphite)."], "members": [{"member": "Rh(100)", "note": "With shared crowding, 673 K. At 250 °C rev-vdW-DF2 favours solid C after Rh(acac)(CO)2, by 0.76 eV an atom; and RhO2 after O3, by 0.48 eV an atom. The model keeps such atoms on top, for another dose to remove, so a real film may be less pure, or that solid. The precursor's carbon has no sink in the model's main runs, so any that stays shuts the face, and limits the growth by assumption. A lack of deposition by the precursor alone, or a window's upper end, is therefore no sign that it's stable. In the other limit, if its carbon can also become graphite with no barrier, which may be too easy, the precursor alone first goes on depositing at 125 °C in rev-vdW-DF2. Only bare C atoms and chains become graphite, so any other fragments can jam the face, and delay that by over 100 K. RhO2 leaves as fast as its vapour pressure in the model allows at 350 to 450 °C in RPBE. That rate is an upper bound, and the pressure can be several powers of ten off, so any etching, onset or end of growth there is unsure. At 100 °C in rev-vdW-DF2 the cycles don't settle, but swing, and their mean is given. Such swings need the model's uniform layer, and may not be real. Up to 400 °C the film is etched as RhO2 in only some functionals (400 °C in RPBE), so that may be their error. At 400 °C that gas's vapour pressure is about 1e-16 Pa in rev-vdW-DF2, 1e-21 Pa in r²SCAN+rVV10, 1e-17 Pa in optB88-vdW and 1e-4 Pa in RPBE. Near or below the simulated amounts of C* and O*, DFT's layers rebuild the face or react, so their saturation is unsure, and a real face may go on reacting.", "rev-vdW-DF2": 373.0, "r²SCAN+rVV10": 348.0, "optB88-vdW": 448.0, "RPBE": 373.0}, {"member": "Rh(111)", "note": "With shared crowding, none. The cycles already deposit from 398 K in r²SCAN+rVV10 (solid Rh2O3), and only the favouring of that solid keeps this from counting. How much of it would form wasn't calculated. The model keeps such atoms on top, for another dose to remove, so a real film may be less pure, or that solid. The precursor's carbon has no sink in the model's main runs, so any that stays shuts the face, and limits the growth by assumption. A lack of deposition by the precursor alone, or a window's upper end, is therefore no sign that it's stable. In the other limit, if its carbon can also become graphite with no barrier, which may be too easy, the precursor alone first goes on depositing at 150 °C in rev-vdW-DF2. Only bare C atoms and chains become graphite, so any other fragments can jam the face, and delay that by over 100 K.", "rev-vdW-DF2": 373.0, "r²SCAN+rVV10": 423.0, "optB88-vdW": 398.0, "RPBE": 473.0}, {"member": "Rh(211)", "note": "With shared crowding, 673 K. At 250 °C rev-vdW-DF2 favours solid C after Rh(acac)(CO)2, by 1.07 eV an atom; and RhO2 after O3, by 1.06 eV an atom. The model keeps such atoms on top, for another dose to remove, so a real film may be less pure, or that solid. In the model all sites are alike, and each fragment and top has the best place that was found, so on this face every site can act as the step's edge, and the terraces have no paths of their own. As the precursor lands, a ligand already lets go of much of its hold on the metal, so its binding includes that, and its first barriers aren't those of the whole molecule. Whether a search finds such a form is partly chance, and can make similar precursors' binding differ by over 2 eV. The precursor's carbon has no sink in the model's main runs, so any that stays shuts the face, and limits the growth by assumption. A lack of deposition by the precursor alone, or a window's upper end, is therefore no sign that it's stable. In the other limit, if its carbon can also become graphite with no barrier, which may be too easy, the precursor alone first goes on depositing at 125 °C in rev-vdW-DF2. Only bare C atoms and chains become graphite, so any other fragments can jam the face, and delay that by over 100 K. RhO2 leaves as fast as its vapour pressure in the model allows at 375 to 650 °C in RPBE. That rate is an upper bound, and the pressure can be several powers of ten off, so any etching, onset or end of growth there is unsure. It's crowded by its footprint, a rough rule on which the growth can depend strongly. Near or below the simulated amounts of C* and O*, DFT's layers rebuild the face or react, so their saturation is unsure, and a real face may go on reacting.", "rev-vdW-DF2": 348.0, "r²SCAN+rVV10": 423.0, "optB88-vdW": 348.0, "RPBE": 348.0}], "agreement": {"margin": 25.0, "all methods but RPBE": {"on_each_member's_sign": {"agree": 3, "disagree": 0}, "on_each_pair's_order": {"agree": 0, "disagree": 2, "too_close_to_tell": 1}}, "all methods": {"on_each_member's_sign": {"agree": 3, "disagree": 0}, "on_each_pair's_order": {"agree": 0, "disagree": 2, "too_close_to_tell": 1}}, "r²SCAN+rVV10 against rev-vdW-DF2": {"on_each_member's_sign": {"agree": 3, "disagree": 0}, "on_each_pair's_order": {"agree": 0, "disagree": 0, "too_close_to_tell": 3}, "mean_difference": 33.3, "mean_absolute_difference_as_percent_of_the_mean_size": 13.7, "mean_absolute_difference_in_changes_between_members_as_percent_of_their_mean_size": null}, "optB88-vdW against rev-vdW-DF2": {"on_each_member's_sign": {"agree": 3, "disagree": 0}, "on_each_pair's_order": {"agree": 0, "disagree": 0, "too_close_to_tell": 3}, "mean_difference": 33.3, "mean_absolute_difference_as_percent_of_the_mean_size": 9.1, "mean_absolute_difference_in_changes_between_members_as_percent_of_their_mean_size": null}, "RPBE against rev-vdW-DF2": {"on_each_member's_sign": {"agree": 3, "disagree": 0}, "on_each_pair's_order": {"agree": 0, "disagree": 0, "too_close_to_tell": 3}, "mean_difference": 33.3, "mean_absolute_difference_as_percent_of_the_mean_size": 9.1, "mean_absolute_difference_in_changes_between_members_as_percent_of_their_mean_size": null}}}, {"quantity": "the lowest temperature at which one dose of the precursor by itself leaves a C atom a nm² in broken ligands, in K", "methods_and_checks": ["Our own mean-field simulations of thermal ALD on one face of the film, every 25 °C from 50 to 650 °C, with rate constants from plane-wave DFT: rev-vdW-DF2's structures and vibrations, and each functional's single points. Doses are 10 Pa of the precursor for 2 s and 100 Pa of each co-reactant for 10 s. optB88-vdW is close kin to rev-vdW-DF2, and RPBE has no dispersion, which can give a molecule a false barrier to landing. The model has only the film's own surface and buries free carbon only where a quantity says so, so it can miss the decomposition that ends a real window. It assumes that by-products never return, so that an uphill cycle can run, that a dose of Si or B limits itself, and that just one layer of a compound film can react in a cycle, and mixes freely. It also assumes that H and a co-reactant's own species don't crowd the precursor's, though in DFT's layers they do. Many windows rest on that, so a note gives rev-vdW-DF2's value with shared crowding where it differs. Each cycle has its own list of steps, whose choice can change a carbon-bearing precursor's growth hundreds of times, and decide whether there is any. A full layer can jam, since a step's products need their whole size in it, which can give a false lack of growth. Growth counts as the film's where it's near its composition, the precursor doesn't go on depositing with its residues, and no one foreign solid stays favoured, with over one atom a nm² of its foreign elements on the face, through all the doses (in unlimited growth, the precursor's) of the last cycle, or of most of the last ones where they swing. One usually is after some dose, so a real film may be impure. Growth doesn't count as self-limited where a longer dose of the precursor, or of a co-reactant with Al or Zn, was found to raise the deposit steeply, to several layers. All four functionals put every checked deposition from a halide, a carbonyl or RuO4 too far uphill, by about half of its enthalpy's mean size, so a lack of growth, or etching, may be false even where they agree. This model missed our pass mark against published processes (70% of each outcome right, and temperatures within 50 K, better than guessing their median and 75% in order). So did an earlier version, whose cases guided its changes. It ran at its own doses, on flat faces, and is fitted to no case, but wasn't built blind to any. Growth counted, self-limited or not, at any temperature that the paper tried, unless one foreign solid stayed favoured. The figures are rev-vdW-DF2's. Its new cases are too few for a pass. Of 6 processes that grew the metal, it grew it in 3, but all of those are just old cases with one more dose. In 6 that grew an oxide or a nitride, it grew no metal, but nothing else either. For 7 precursors, its temperatures of decomposition were a mean 219 K from the published ones (42% of the absolute temperature; +162 K with its sign), or 120 K (23%; +40 K) if their carbon can become graphite, against 85 K for guessing their median. Many of the published ones are only upper bounds, and one is disputed. On the old cases, which are no test of the changes, it grew the metal in 19 of the 24 that did (RPBE in 4, and rev-vdW-DF2 in 2 if every adsorbate crowds every other), and wrongly in 3 of the 11 that didn't. It was off by 78 K (16%; +58 K) in 18 lowest reported temperatures of growth, against 47 K for guessing, and by 267 K (50%; +255 K) in 8 of decomposition, or 126 K (24%; +37 K) with graphite, against 86 K. Temperatures outside 50 to 650 °C count as those ends, and without graphite 9 of the 15 precursors didn't decompose below 650 °C. Most of the processes that grew the metal burn the ligands of Ru, Rh or Ir, and none confirms the model's growth from a chloride, or of a silicide or an aluminide. The model also missed our pass mark on published processes for Co, Cu, Ni, Pt, W and four nitrides, with no silicide or aluminide among them. They were listed beforehand, but the model was then changed after runs on closely related cycles, and a few weren't calculated. In rev-vdW-DF2 it grew the metal in 13 of 15 that did (7 if every adsorbate crowds every other, and 4 in RPBE), though two of those were only a Cu precursor's own decomposition. The count stayed at 13 until more of nitrogen's steps were added, which made it 14, but that came after these results had been seen, so the gain is no test. It grew the metal in just 2 of 12 more that had been set aside as poorer tests. It grew a conducting nitride in 2 of 10 that did, and only from 450 °C. Of 28 that gave an oxide, another nitride or nothing, it wrongly grew the conductor in 11 (4 with that crowding), and nothing in 14. With O₂ or O₃ as the only co-reactant, all 12 processes of Co, Cu, Ni and W really gave oxides, but it gave the metal in 7. It was off by a mean 122 K (23% of the absolute temperature; +89 K with its sign) in 11 lowest reported temperatures of growth, most of all on the nitrides, against 79 K for guessing their median. In 11 temperatures of decomposition, many only bounds and none on Cu or Ni, it was off by 264 K (51%; +264 K), or 135 K (26%; +84 K) with graphite, against 66 K. Those figures count as 650 °C the 2 that didn't grow below that, and the 7 that didn't decompose (1 with graphite)."], "members": [{"member": "Rh(100)", "note": "Perhaps lower in rev-vdW-DF2, r²SCAN+rVV10, optB88-vdW and RPBE. The precursor's carbon has no sink in the model's main runs, so any that stays shuts the face, and limits the growth by assumption. A lack of deposition by the precursor alone, or a window's upper end, is therefore no sign that it's stable. In the other limit, if its carbon can also become graphite with no barrier, which may be too easy, the precursor alone first goes on depositing at 125 °C in rev-vdW-DF2. Only bare C atoms and chains become graphite, so any other fragments can jam the face, and delay that by over 100 K. Near or below the simulated amounts of C* and O*, DFT's layers rebuild the face or react, so their saturation is unsure, and a real face may go on reacting.", "rev-vdW-DF2": 323.0, "r²SCAN+rVV10": 323.0, "optB88-vdW": 323.0, "RPBE": 323.0}, {"member": "Rh(111)", "note": "Perhaps lower in rev-vdW-DF2, r²SCAN+rVV10, optB88-vdW and RPBE. The precursor's carbon has no sink in the model's main runs, so any that stays shuts the face, and limits the growth by assumption. A lack of deposition by the precursor alone, or a window's upper end, is therefore no sign that it's stable. In the other limit, if its carbon can also become graphite with no barrier, which may be too easy, the precursor alone first goes on depositing at 150 °C in rev-vdW-DF2. Only bare C atoms and chains become graphite, so any other fragments can jam the face, and delay that by over 100 K.", "rev-vdW-DF2": 323.0, "r²SCAN+rVV10": 323.0, "optB88-vdW": 323.0, "RPBE": 323.0}, {"member": "Rh(211)", "note": "Perhaps lower in rev-vdW-DF2, r²SCAN+rVV10, optB88-vdW and RPBE. In the model all sites are alike, and each fragment and top has the best place that was found, so on this face every site can act as the step's edge, and the terraces have no paths of their own. As the precursor lands, a ligand already lets go of much of its hold on the metal, so its binding includes that, and its first barriers aren't those of the whole molecule. Whether a search finds such a form is partly chance, and can make similar precursors' binding differ by over 2 eV. The precursor's carbon has no sink in the model's main runs, so any that stays shuts the face, and limits the growth by assumption. A lack of deposition by the precursor alone, or a window's upper end, is therefore no sign that it's stable. In the other limit, if its carbon can also become graphite with no barrier, which may be too easy, the precursor alone first goes on depositing at 125 °C in rev-vdW-DF2. Only bare C atoms and chains become graphite, so any other fragments can jam the face, and delay that by over 100 K. Near or below the simulated amounts of C* and O*, DFT's layers rebuild the face or react, so their saturation is unsure, and a real face may go on reacting.", "rev-vdW-DF2": 323.0, "r²SCAN+rVV10": 323.0, "optB88-vdW": 323.0, "RPBE": 323.0}], "agreement": {"margin": 25.0, "all methods but RPBE": {"on_each_member's_sign": {"agree": 3, "disagree": 0}, "on_each_pair's_order": {"agree": 0, "disagree": 0, "too_close_to_tell": 3}}, "all methods": {"on_each_member's_sign": {"agree": 3, "disagree": 0}, "on_each_pair's_order": {"agree": 0, "disagree": 0, "too_close_to_tell": 3}}, "r²SCAN+rVV10 against rev-vdW-DF2": {"on_each_member's_sign": {"agree": 3, "disagree": 0}, "on_each_pair's_order": {"agree": 0, "disagree": 0, "too_close_to_tell": 3}, "mean_difference": 0.0, "mean_absolute_difference_as_percent_of_the_mean_size": 0.0, "mean_absolute_difference_in_changes_between_members_as_percent_of_their_mean_size": null}, "optB88-vdW against rev-vdW-DF2": {"on_each_member's_sign": {"agree": 3, "disagree": 0}, "on_each_pair's_order": {"agree": 0, "disagree": 0, "too_close_to_tell": 3}, "mean_difference": 0.0, "mean_absolute_difference_as_percent_of_the_mean_size": 0.0, "mean_absolute_difference_in_changes_between_members_as_percent_of_their_mean_size": null}, "RPBE against rev-vdW-DF2": {"on_each_member's_sign": {"agree": 3, "disagree": 0}, "on_each_pair's_order": {"agree": 0, "disagree": 0, "too_close_to_tell": 3}, "mean_difference": 0.0, "mean_absolute_difference_as_percent_of_the_mean_size": 0.0, "mean_absolute_difference_in_changes_between_members_as_percent_of_their_mean_size": null}}}, {"quantity": "the lowest temperature at which the precursor by itself goes on depositing if its carbon can also become graphite with no barrier, in K", "methods_and_checks": ["Our own mean-field simulations of thermal ALD on one face of the film, every 25 °C from 50 to 650 °C, with rate constants from plane-wave DFT: rev-vdW-DF2's structures and vibrations, and each functional's single points. Doses are 10 Pa of the precursor for 2 s and 100 Pa of each co-reactant for 10 s. optB88-vdW is close kin to rev-vdW-DF2, and RPBE has no dispersion, which can give a molecule a false barrier to landing. The model has only the film's own surface and buries free carbon only where a quantity says so, so it can miss the decomposition that ends a real window. It assumes that by-products never return, so that an uphill cycle can run, that a dose of Si or B limits itself, and that just one layer of a compound film can react in a cycle, and mixes freely. It also assumes that H and a co-reactant's own species don't crowd the precursor's, though in DFT's layers they do. Many windows rest on that, so a note gives rev-vdW-DF2's value with shared crowding where it differs. Each cycle has its own list of steps, whose choice can change a carbon-bearing precursor's growth hundreds of times, and decide whether there is any. A full layer can jam, since a step's products need their whole size in it, which can give a false lack of growth. Growth counts as the film's where it's near its composition, the precursor doesn't go on depositing with its residues, and no one foreign solid stays favoured, with over one atom a nm² of its foreign elements on the face, through all the doses (in unlimited growth, the precursor's) of the last cycle, or of most of the last ones where they swing. One usually is after some dose, so a real film may be impure. Growth doesn't count as self-limited where a longer dose of the precursor, or of a co-reactant with Al or Zn, was found to raise the deposit steeply, to several layers. All four functionals put every checked deposition from a halide, a carbonyl or RuO4 too far uphill, by about half of its enthalpy's mean size, so a lack of growth, or etching, may be false even where they agree. This model missed our pass mark against published processes (70% of each outcome right, and temperatures within 50 K, better than guessing their median and 75% in order). So did an earlier version, whose cases guided its changes. It ran at its own doses, on flat faces, and is fitted to no case, but wasn't built blind to any. Growth counted, self-limited or not, at any temperature that the paper tried, unless one foreign solid stayed favoured. The figures are rev-vdW-DF2's. Its new cases are too few for a pass. Of 6 processes that grew the metal, it grew it in 3, but all of those are just old cases with one more dose. In 6 that grew an oxide or a nitride, it grew no metal, but nothing else either. For 7 precursors, its temperatures of decomposition were a mean 219 K from the published ones (42% of the absolute temperature; +162 K with its sign), or 120 K (23%; +40 K) if their carbon can become graphite, against 85 K for guessing their median. Many of the published ones are only upper bounds, and one is disputed. On the old cases, which are no test of the changes, it grew the metal in 19 of the 24 that did (RPBE in 4, and rev-vdW-DF2 in 2 if every adsorbate crowds every other), and wrongly in 3 of the 11 that didn't. It was off by 78 K (16%; +58 K) in 18 lowest reported temperatures of growth, against 47 K for guessing, and by 267 K (50%; +255 K) in 8 of decomposition, or 126 K (24%; +37 K) with graphite, against 86 K. Temperatures outside 50 to 650 °C count as those ends, and without graphite 9 of the 15 precursors didn't decompose below 650 °C. Most of the processes that grew the metal burn the ligands of Ru, Rh or Ir, and none confirms the model's growth from a chloride, or of a silicide or an aluminide. The model also missed our pass mark on published processes for Co, Cu, Ni, Pt, W and four nitrides, with no silicide or aluminide among them. They were listed beforehand, but the model was then changed after runs on closely related cycles, and a few weren't calculated. In rev-vdW-DF2 it grew the metal in 13 of 15 that did (7 if every adsorbate crowds every other, and 4 in RPBE), though two of those were only a Cu precursor's own decomposition. The count stayed at 13 until more of nitrogen's steps were added, which made it 14, but that came after these results had been seen, so the gain is no test. It grew the metal in just 2 of 12 more that had been set aside as poorer tests. It grew a conducting nitride in 2 of 10 that did, and only from 450 °C. Of 28 that gave an oxide, another nitride or nothing, it wrongly grew the conductor in 11 (4 with that crowding), and nothing in 14. With O₂ or O₃ as the only co-reactant, all 12 processes of Co, Cu, Ni and W really gave oxides, but it gave the metal in 7. It was off by a mean 122 K (23% of the absolute temperature; +89 K with its sign) in 11 lowest reported temperatures of growth, most of all on the nitrides, against 79 K for guessing their median. In 11 temperatures of decomposition, many only bounds and none on Cu or Ni, it was off by 264 K (51%; +264 K), or 135 K (26%; +84 K) with graphite, against 66 K. Those figures count as 650 °C the 2 that didn't grow below that, and the 7 that didn't decompose (1 with graphite)."], "members": [{"member": "Rh(100)", "note": "The precursor's carbon has no sink in the model's main runs, so any that stays shuts the face, and limits the growth by assumption. A lack of deposition by the precursor alone, or a window's upper end, is therefore no sign that it's stable. In the other limit, if its carbon can also become graphite with no barrier, which may be too easy, the precursor alone first goes on depositing at 125 °C in rev-vdW-DF2. Only bare C atoms and chains become graphite, so any other fragments can jam the face, and delay that by over 100 K. Near or below the simulated amounts of C* and O*, DFT's layers rebuild the face or react, so their saturation is unsure, and a real face may go on reacting.", "rev-vdW-DF2": 398.0, "r²SCAN+rVV10": 448.0, "optB88-vdW": 448.0, "RPBE": 398.0}, {"member": "Rh(111)", "note": "The precursor's carbon has no sink in the model's main runs, so any that stays shuts the face, and limits the growth by assumption. A lack of deposition by the precursor alone, or a window's upper end, is therefore no sign that it's stable. In the other limit, if its carbon can also become graphite with no barrier, which may be too easy, the precursor alone first goes on depositing at 150 °C in rev-vdW-DF2. Only bare C atoms and chains become graphite, so any other fragments can jam the face, and delay that by over 100 K.", "rev-vdW-DF2": 423.0, "r²SCAN+rVV10": 448.0, "optB88-vdW": 423.0, "RPBE": 423.0}, {"member": "Rh(211)", "note": "In the model all sites are alike, and each fragment and top has the best place that was found, so on this face every site can act as the step's edge, and the terraces have no paths of their own. As the precursor lands, a ligand already lets go of much of its hold on the metal, so its binding includes that, and its first barriers aren't those of the whole molecule. Whether a search finds such a form is partly chance, and can make similar precursors' binding differ by over 2 eV. The precursor's carbon has no sink in the model's main runs, so any that stays shuts the face, and limits the growth by assumption. A lack of deposition by the precursor alone, or a window's upper end, is therefore no sign that it's stable. In the other limit, if its carbon can also become graphite with no barrier, which may be too easy, the precursor alone first goes on depositing at 125 °C in rev-vdW-DF2. Only bare C atoms and chains become graphite, so any other fragments can jam the face, and delay that by over 100 K. Near or below the simulated amounts of C* and O*, DFT's layers rebuild the face or react, so their saturation is unsure, and a real face may go on reacting.", "rev-vdW-DF2": 398.0, "r²SCAN+rVV10": 423.0, "optB88-vdW": 423.0, "RPBE": 398.0}], "agreement": {"margin": 25.0, "all methods but RPBE": {"on_each_member's_sign": {"agree": 3, "disagree": 0}, "on_each_pair's_order": {"agree": 0, "disagree": 0, "too_close_to_tell": 3}}, "all methods": {"on_each_member's_sign": {"agree": 3, "disagree": 0}, "on_each_pair's_order": {"agree": 0, "disagree": 0, "too_close_to_tell": 3}}, "r²SCAN+rVV10 against rev-vdW-DF2": {"on_each_member's_sign": {"agree": 3, "disagree": 0}, "on_each_pair's_order": {"agree": 0, "disagree": 0, "too_close_to_tell": 3}, "mean_difference": 33.3, "mean_absolute_difference_as_percent_of_the_mean_size": 8.2, "mean_absolute_difference_in_changes_between_members_as_percent_of_their_mean_size": null}, "optB88-vdW against rev-vdW-DF2": {"on_each_member's_sign": {"agree": 3, "disagree": 0}, "on_each_pair's_order": {"agree": 0, "disagree": 0, "too_close_to_tell": 3}, "mean_difference": 25.0, "mean_absolute_difference_as_percent_of_the_mean_size": 6.2, "mean_absolute_difference_in_changes_between_members_as_percent_of_their_mean_size": null}, "RPBE against rev-vdW-DF2": {"on_each_member's_sign": {"agree": 3, "disagree": 0}, "on_each_pair's_order": {"agree": 0, "disagree": 0, "too_close_to_tell": 3}, "mean_difference": 0.0, "mean_absolute_difference_as_percent_of_the_mean_size": 0.0, "mean_absolute_difference_in_changes_between_members_as_percent_of_their_mean_size": null}}}, {"quantity": "the width of the film's window of self-limited growth up to 400 °C, in K (25 for each temperature in it)", "methods_and_checks": ["Our own mean-field simulations of thermal ALD on one face of the film, every 25 °C from 50 to 650 °C, with rate constants from plane-wave DFT: rev-vdW-DF2's structures and vibrations, and each functional's single points. Doses are 10 Pa of the precursor for 2 s and 100 Pa of each co-reactant for 10 s. optB88-vdW is close kin to rev-vdW-DF2, and RPBE has no dispersion, which can give a molecule a false barrier to landing. The model has only the film's own surface and buries free carbon only where a quantity says so, so it can miss the decomposition that ends a real window. It assumes that by-products never return, so that an uphill cycle can run, that a dose of Si or B limits itself, and that just one layer of a compound film can react in a cycle, and mixes freely. It also assumes that H and a co-reactant's own species don't crowd the precursor's, though in DFT's layers they do. Many windows rest on that, so a note gives rev-vdW-DF2's value with shared crowding where it differs. Each cycle has its own list of steps, whose choice can change a carbon-bearing precursor's growth hundreds of times, and decide whether there is any. A full layer can jam, since a step's products need their whole size in it, which can give a false lack of growth. Growth counts as the film's where it's near its composition, the precursor doesn't go on depositing with its residues, and no one foreign solid stays favoured, with over one atom a nm² of its foreign elements on the face, through all the doses (in unlimited growth, the precursor's) of the last cycle, or of most of the last ones where they swing. One usually is after some dose, so a real film may be impure. Growth doesn't count as self-limited where a longer dose of the precursor, or of a co-reactant with Al or Zn, was found to raise the deposit steeply, to several layers. All four functionals put every checked deposition from a halide, a carbonyl or RuO4 too far uphill, by about half of its enthalpy's mean size, so a lack of growth, or etching, may be false even where they agree. This model missed our pass mark against published processes (70% of each outcome right, and temperatures within 50 K, better than guessing their median and 75% in order). So did an earlier version, whose cases guided its changes. It ran at its own doses, on flat faces, and is fitted to no case, but wasn't built blind to any. Growth counted, self-limited or not, at any temperature that the paper tried, unless one foreign solid stayed favoured. The figures are rev-vdW-DF2's. Its new cases are too few for a pass. Of 6 processes that grew the metal, it grew it in 3, but all of those are just old cases with one more dose. In 6 that grew an oxide or a nitride, it grew no metal, but nothing else either. For 7 precursors, its temperatures of decomposition were a mean 219 K from the published ones (42% of the absolute temperature; +162 K with its sign), or 120 K (23%; +40 K) if their carbon can become graphite, against 85 K for guessing their median. Many of the published ones are only upper bounds, and one is disputed. On the old cases, which are no test of the changes, it grew the metal in 19 of the 24 that did (RPBE in 4, and rev-vdW-DF2 in 2 if every adsorbate crowds every other), and wrongly in 3 of the 11 that didn't. It was off by 78 K (16%; +58 K) in 18 lowest reported temperatures of growth, against 47 K for guessing, and by 267 K (50%; +255 K) in 8 of decomposition, or 126 K (24%; +37 K) with graphite, against 86 K. Temperatures outside 50 to 650 °C count as those ends, and without graphite 9 of the 15 precursors didn't decompose below 650 °C. Most of the processes that grew the metal burn the ligands of Ru, Rh or Ir, and none confirms the model's growth from a chloride, or of a silicide or an aluminide. The model also missed our pass mark on published processes for Co, Cu, Ni, Pt, W and four nitrides, with no silicide or aluminide among them. They were listed beforehand, but the model was then changed after runs on closely related cycles, and a few weren't calculated. In rev-vdW-DF2 it grew the metal in 13 of 15 that did (7 if every adsorbate crowds every other, and 4 in RPBE), though two of those were only a Cu precursor's own decomposition. The count stayed at 13 until more of nitrogen's steps were added, which made it 14, but that came after these results had been seen, so the gain is no test. It grew the metal in just 2 of 12 more that had been set aside as poorer tests. It grew a conducting nitride in 2 of 10 that did, and only from 450 °C. Of 28 that gave an oxide, another nitride or nothing, it wrongly grew the conductor in 11 (4 with that crowding), and nothing in 14. With O₂ or O₃ as the only co-reactant, all 12 processes of Co, Cu, Ni and W really gave oxides, but it gave the metal in 7. It was off by a mean 122 K (23% of the absolute temperature; +89 K with its sign) in 11 lowest reported temperatures of growth, most of all on the nitrides, against 79 K for guessing their median. In 11 temperatures of decomposition, many only bounds and none on Cu or Ni, it was off by 264 K (51%; +264 K), or 135 K (26%; +84 K) with graphite, against 66 K. Those figures count as 650 °C the 2 that didn't grow below that, and the 7 that didn't decompose (1 with graphite)."], "members": [{"member": "Rh(100)", "note": "With shared crowding, 25 K. The precursor's own deposition leaves 50 K of rev-vdW-DF2's window if its carbon can also become graphite with no barrier. At 250 °C rev-vdW-DF2 favours solid C after Rh(acac)(CO)2, by 0.76 eV an atom; and RhO2 after O3, by 0.48 eV an atom. The model keeps such atoms on top, for another dose to remove, so a real film may be less pure, or that solid. The precursor's carbon has no sink in the model's main runs, so any that stays shuts the face, and limits the growth by assumption. A lack of deposition by the precursor alone, or a window's upper end, is therefore no sign that it's stable. In the other limit, if its carbon can also become graphite with no barrier, which may be too easy, the precursor alone first goes on depositing at 125 °C in rev-vdW-DF2. Only bare C atoms and chains become graphite, so any other fragments can jam the face, and delay that by over 100 K. RhO2 leaves as fast as its vapour pressure in the model allows at 350 to 450 °C in RPBE. That rate is an upper bound, and the pressure can be several powers of ten off, so any etching, onset or end of growth there is unsure. At 100 °C in rev-vdW-DF2 the cycles don't settle, but swing, and their mean is given. Such swings need the model's uniform layer, and may not be real. Up to 400 °C the film is etched as RhO2 in only some functionals (400 °C in RPBE), so that may be their error. At 400 °C that gas's vapour pressure is about 1e-16 Pa in rev-vdW-DF2, 1e-21 Pa in r²SCAN+rVV10, 1e-17 Pa in optB88-vdW and 1e-4 Pa in RPBE. Near or below the simulated amounts of C* and O*, DFT's layers rebuild the face or react, so their saturation is unsure, and a real face may go on reacting.", "rev-vdW-DF2": 325.0, "r²SCAN+rVV10": 325.0, "optB88-vdW": 250.0, "RPBE": 300.0}, {"member": "Rh(111)", "note": "With shared crowding, 0 K. The precursor's own deposition leaves 50 K of rev-vdW-DF2's window if its carbon can also become graphite with no barrier. The model keeps such atoms on top, for another dose to remove, so a real film may be less pure, or that solid. The precursor's carbon has no sink in the model's main runs, so any that stays shuts the face, and limits the growth by assumption. A lack of deposition by the precursor alone, or a window's upper end, is therefore no sign that it's stable. In the other limit, if its carbon can also become graphite with no barrier, which may be too easy, the precursor alone first goes on depositing at 150 °C in rev-vdW-DF2. Only bare C atoms and chains become graphite, so any other fragments can jam the face, and delay that by over 100 K.", "optB88-vdW": 125.0, "RPBE": 225.0}, {"member": "Rh(211)", "note": "With shared crowding, 25 K. The precursor's own deposition leaves 50 K of rev-vdW-DF2's window if its carbon can also become graphite with no barrier. At 250 °C rev-vdW-DF2 favours solid C after Rh(acac)(CO)2, by 1.07 eV an atom; and RhO2 after O3, by 1.06 eV an atom. The model keeps such atoms on top, for another dose to remove, so a real film may be less pure, or that solid. In the model all sites are alike, and each fragment and top has the best place that was found, so on this face every site can act as the step's edge, and the terraces have no paths of their own. As the precursor lands, a ligand already lets go of much of its hold on the metal, so its binding includes that, and its first barriers aren't those of the whole molecule. Whether a search finds such a form is partly chance, and can make similar precursors' binding differ by over 2 eV. The precursor's carbon has no sink in the model's main runs, so any that stays shuts the face, and limits the growth by assumption. A lack of deposition by the precursor alone, or a window's upper end, is therefore no sign that it's stable. In the other limit, if its carbon can also become graphite with no barrier, which may be too easy, the precursor alone first goes on depositing at 125 °C in rev-vdW-DF2. Only bare C atoms and chains become graphite, so any other fragments can jam the face, and delay that by over 100 K. RhO2 leaves as fast as its vapour pressure in the model allows at 375 to 650 °C in RPBE. That rate is an upper bound, and the pressure can be several powers of ten off, so any etching, onset or end of growth there is unsure. It's crowded by its footprint, a rough rule on which the growth can depend strongly. Near or below the simulated amounts of C* and O*, DFT's layers rebuild the face or react, so their saturation is unsure, and a real face may go on reacting.", "rev-vdW-DF2": 350.0, "r²SCAN+rVV10": 275.0, "optB88-vdW": 350.0, "RPBE": 350.0}]}]}